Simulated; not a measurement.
{"reaction": "Hf(CH3O)(NH2)3 + NH3 → Hf(NH2)4 + CH3OH", "what": "Protolysis in the gas: the NH2 of NH3 takes the place of CH3O on Hf, and that leaves with its H.", "about": "One reaction of two uncharged molecules in the gas. The first is a precursor for atomic layer or chemical vapour deposition, a fragment of one or the product of its earlier exchanges, and the other a co-reactant, etchant, by-product or radical that it may meet. Such reactions run where doses overlap, and are only analogues of those on a surface. The reaction was listed by rule, so the same pair may react faster in another way, and its molecules may never have been made. Each is taken as a monomer, though some, such as BH3 and many of Al's, dimerise. Formulas show which atoms are joined, and no multiple bonds.", "method": {"program": "PySCF 2.15.1, in Gaussian basis sets with density fitting. Elements beyond Kr have scalar-relativistic core potentials, and lighter ones no relativity.", "search": "The learned potential OrbMol-v2 searched each molecule's shapes, conformers and spins. It sought the path from random guesses with the bonds half made, and by drawing the free molecules together, and followed each saddle down on both sides. Isomers of one complex are taken to interconvert freely.", "structures": "The lowest few forms of each molecule and the lowest path's saddles were relaxed in ωB97X-D3(BJ), in def2-TZVP with def2-SVP on C and H. So were that path's intermediates, and the reactants' complex and the deepest one where the potential binds them by over 34 kJ/mol, in one whole spin. That functional also gave the harmonic vibrations (by finite differences), the dipoles, the Mayer bond orders and the Hirshfeld charges, whose free atoms are spherical, spin-restricted Hartree–Fock ones.", "energies": "Single points on those structures in def2-TZVPD, with no counterpoise correction. ωB97M-V is the main method, and each molecule has the spin that is lowest in it. Open shells are unrestricted, and so is a singlet saddle, pair's complex or molecule with a partly filled d shell, where ωB97X-D3(BJ) finds that lower. Those states were tested for stability only in that functional, from which the others start. The d⁰ molecules of Cr, Ru and Os were tested too, unless a doubt says otherwise, but are taken as open shells only where all four functionals prefer that by 8 kJ/mol or more, since exact exchange favours it. Other singlet molecules are restricted and untested. r²SCAN has no exact exchange, and usually puts barriers too low. Spin–orbit coupling is left out, but for the levels of free O, OH and halogen atoms, which are from separate first-order PBE0 runs in our DFT code.", "CCSD(T)": "On restricted Hartree–Fock orbitals with a frozen core, in def2-TZVPP, plus MP2's change on going to def2-QZVPP. It isn't extrapolated to a complete basis. Transition metals' outer s and p shells, and the d shells of Ga to Br and In to I, are correlated in these valence bases with no counterpoise correction, which overbinds their saddles and complexes (by up to 26 kJ/mol, or 39%, in a few tests in MP2).", "thermal_terms": "Ideal gases at 1 bar, of rigid rotors with unscaled harmonic vibrations, each in one conformer. The entropy of modes under about 100 cm⁻¹ is damped by Grimme's formula. All the methods share these terms.", "rates": "Transition-state theory from the free reactants over each saddle, with Eckart's tunnelling. That is in series with their meeting, as hard spheres 5 Å across, and with the products' parting, by detailed balance with such a meeting (or for a single product, with its falling apart at kT/h). They're forward rates, in the limit of high pressure, with any complex in a steady state. An error of 10 kJ/mol changes one eightfold at 300 °C. The shared entropies' error can be tenfold too, and isn't in the spread."}, "known_errors": ["Against measurements on small molecules, ωB97M-V missed three of our five marks. Its reaction enthalpies are off by 7 kJ/mol on average (8%) in 27 cases with no transition metal, which passed, and by 20 (24%) in 14 with one, which missed. Its 16 rates of abstraction are off threefold on average, which passed. Its 12 other rates are off twentyfold, and their changes between like cases by 106%, which missed. The worst are its only two of transition metals: Ti(NMe2)4 with NH3 is ten million times too slow, for no known reason, and Fe(CO)4 with H2, which changes spin, 20,000 times too fast. Its 20 activation energies are off by 7 kJ/mol (42%), which missed. In that order CCSD(T), which lacks that Ti case, is off by 6%, 16%, elevenfold, eightfold and 21%. Four more cases have no calculated rate. Nearly all the rates are of silanes and germanes, and none is of Mo, W, Ru, Rh or Ir, nor of an exchange between centres, a silylation, an addition to an oxo or a transfer of O.", "In 47 random cases with a rate, most of them small, a separate search from other random starts gave one over ten times higher in 1 (2%), by 300,000 times, and over ten times lower in 2.", "DFT refines only the potential's lowest saddle for a stage, unless that fails. "], "molecules": {"Hf(CH3O)(NH2)3": {"spin": "singlet", "reacting_bonds": ["Hf–O 1.93 Å, order 1.03"], "charges_e": ["Hf +0.80"], "dipole_D": 0.53, "symmetry_number": 3}, "NH3": {"spin": "singlet", "reacting_bonds": ["H–N 1.01 Å, order 1.00"], "dipole_D": 1.7, "symmetry_number": 3}, "Hf(NH2)4": {"spin": "singlet", "reacting_bonds": ["Hf–N 2.05 Å, order 1.09"], "charges_e": ["Hf +0.78"], "dipole_D": 0.0, "symmetry_number": 2}, "CH3OH": {"spin": "singlet", "reacting_bonds": ["H–O 0.96 Å, order 0.98"], "dipole_D": 1.78, "symmetry_number": 1}}, "reaction_enthalpy_at_298_K_kJ_mol": {"ωB97M-V": 76.5, "PW6B95-D3(BJ)": 79.4, "PBE0-D3(BJ)": 75.5, "r²SCAN-D4": 78.9, "CCSD(T)": 78.6, "range": "3.9 kJ/mol, 5% of their mean size", "signs": "agree"}, "of_which_zero_point_kJ_mol": -0.4, "reaction_entropy_at_298_K_J_mol_K": 11.9, "ωB97M-V_reaction_free_energy_at_1_bar_kJ_mol": {"100 °C": 71.3, "200 °C": 68.7, "300 °C": 65.8, "400 °C": 62.7}, "paths": [{"whole_spin": "singlet", "tries": 200, "path": "The lowest found. A lower one may exist.", "stages": [{"saddle_between": "the reactants' complex and the products' complex, by descents on the potential, whose saddle is like this one", "imaginary_mode_cm-1": "726i", "enthalpy_over_the_free_reactants_at_298_K_kJ_mol": {"ωB97M-V": 33.7, "PW6B95-D3(BJ)": 42.7, "PBE0-D3(BJ)": 31.7, "r²SCAN-D4": 28.1, "CCSD(T)": 33.0, "range": "14.6 kJ/mol, 43% of their mean size", "signs": "agree"}, "of_which_zero_point_kJ_mol": -1.7, "entropy_at_298_K_J_mol_K": -156.7, "parting": ["Hf–O 2.27 Å, order 0.43", "H–N 1.40 Å, order 0.37"], "forming": ["Hf–N 2.23 Å, order 0.69", "H–O 1.13 Å, order 0.56"], "charge_on_the_first_reactants_atoms_e": 0.0, "structure_Å": "Hf 0.00 0.00 0.00; C -3.26 -0.92 0.53; H -3.22 -0.86 1.64; H -4.27 -0.60 0.20; H -3.12 -1.97 0.24; O -2.26 -0.12 -0.06; N 1.98 0.44 0.36; H 2.59 0.93 -0.27; H 2.48 0.27 1.22; N -0.13 -1.53 1.38; H 0.67 -2.04 1.72; H -0.96 -2.02 1.67; N 0.08 -0.35 -2.02; H 0.91 -0.54 -2.57; H -0.74 -0.57 -2.58; N -1.08 1.88 0.51; H -0.95 2.27 1.44; H -1.04 2.66 -0.14; H -2.09 0.94 0.30"}], "lowest_complexes_found": [{"what": "the reactants' complex", "enthalpy_over_the_free_reactants_at_298_K_kJ_mol": {"ωB97M-V": -54.7, "PW6B95-D3(BJ)": -48.2, "PBE0-D3(BJ)": -49.3, "r²SCAN-D4": -52.6, "range": "6.5 kJ/mol, 13% of their mean size", "signs": "agree"}, "entropy_at_298_K_J_mol_K": -136.5, "parting": ["Hf–O 1.95 Å, order 0.99", "H–N 1.01 Å, order 0.98"], "forming": ["Hf–N 2.47 Å, order 0.26", "H–O 3.05 Å, order 0.00"], "charge_on_the_first_reactants_atoms_e": -0.25}]}], "rates": {"°C": [100, 200, 300, 400], "log10_rate_constant_cm3_per_molecule_and_s": {"ωB97M-V": [-19.6, -18.0, -17.1, -16.5], "PW6B95-D3(BJ)": [-20.6, -19.0, -18.0, -17.2], "PBE0-D3(BJ)": [-19.4, -17.8, -17.0, -16.3], "r²SCAN-D4": [-19.7, -17.6, -16.7, -16.1], "CCSD(T)": [-19.8, -18.0, -17.1, -16.4], "range": [1.2, 1.4, 1.3, 1.1]}, "ωB97M-V_log10_chance_per_collision": [-10.4, -8.8, -8.0, -7.4], "ωB97M-V_limited_at_300_°C_by": "a saddle", "ωB97M-V_tunnelling_factor_at_the_highest_saddle": [1.0, 1.0, 1.0, 1.0]}, "run_times": ["search over shapes, conformers and spins, with the learned potential OrbMol-v2, 4 runs (4 to 15 atoms): 12 to 48 s each on 4 vCPUs (AMD EPYC, Intel Xeon).", "ωB97X-D3(BJ) relaxations and vibrations, and single points in four functionals, in PySCF, 2 runs (13 to 15 atoms): 632 to 875 s each on 8 vCPUs (AMD EPYC).", "ωB97X-D3(BJ) relaxations and vibrations, and single points in four functionals, in PySCF, 2 runs (4 to 6 atoms): 16 to 31 s each on 4 vCPUs (AMD EPYC).", "search for a reaction's path, with the learned potential OrbMol-v2, 2 runs (19 atoms): 597 to 716 s each on 16 vCPUs (AMD EPYC).", "ωB97X-D3(BJ) saddle search and vibrations, and single points in four functionals, in PySCF (19 atoms): 1,134 s on 8 vCPUs (AMD EPYC).", "ωB97X-D3(BJ) relaxation of a complex, its vibrations, and single points in four functionals, in PySCF (19 atoms): 1,510 s on 8 vCPUs (AMD EPYC).", "CCSD(T) in a triple-zeta basis, and MP2 in that and a quadruple-zeta one, in PySCF (19 atoms): 2,862 s on 32 vCPUs (AMD EPYC).", "CCSD(T) in a triple-zeta basis, and MP2 in that and a quadruple-zeta one, in PySCF, 2 runs (13 to 15 atoms): 837 to 3,001 s each on 16 vCPUs (AMD EPYC).", "CCSD(T) in a triple-zeta basis, and MP2 in that and a quadruple-zeta one, in PySCF, 2 runs (4 to 6 atoms): 8 to 21 s each on 4 vCPUs (AMD EPYC)."]}